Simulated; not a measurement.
{"material": "Fm-3m VN(100) on F-43m BN(100)", "family": "metals on semiconductors and insulators", "design": {"substrate": "BN F-43m", "film": "VN", "fit": 1}, "method": "One abrupt interface between two stoichiometric slabs in vacuum, at 0 K, with the film strained to the substrate. Indices are on the axes of each space group's standard setting. Each crystal was relaxed beforehand in r²SCAN+rVV10 in VASP. The learned potential PET-MAD ranked its faces and endings, and with D3 chose the arrangement, and but for magnetic metals and some other magnets set the film's thinning and inner displacements and each slab's far face, which DFT holds as they are. r²SCAN+rVV10 in our DFT code (PAW, 480 eV, dipole correction) relaxed up to 6 Å on each side of the interface, and the same atoms of each slab alone, for up to three pairs of endings. The values are those of the pair with the highest work of separation less the cost of its two cuts, which is the potential's less what the bare slabs gain in DFT. Band edges are those of the unstrained bulk crystals in HSE06, plus any spin–orbit shift from r²SCAN in VASP, lined up by the atoms' potentials in each slab's middle, and followed to the interface along any field there.", "check_against_measurements": {"summary": "The barriers were compared with published measurements on 249 pairs, whatever face was measured and with a pair's two barriers related by its measured gap, and were 0.45 eV off for electrons and 0.53 for holes (root mean square), with the largest misses on wide gaps. Their differences between two substrates under one metal beat predicting none, though for electrons only narrowly without the gaps of over 5 eV, but those between two metals on one substrate didn't: they were 0.44 eV off against 0.38, though 70% of those measured at 0.2 eV or more had the right sign. The works were compared with those of 62 pairs, mostly from liquid drops on ceramics or glass and then raised by 28% (the median by which the solid metals' calculated surface energies exceed their liquids' measured surface tensions), and were 0.76 J/m² too high on average, most of all on nitrides, SiC and diamond, and their differences were worse than predicting none (1.04 against 0.54 J/m²). The dipole is unchecked. Where two metals' barriers were calculated to differ by 0.65 eV or more, the measured difference was typically a third of that, so a ranking of metals is the calculation's, and may not hold in real contacts. The 25 electron barriers that were calculated at 0.6 eV or less, with 1.5 eV or more for holes, were 0.5 eV too low on average. About a fifth of the library was added after this comparison: most of its magnets, ordered alloys and semimetals, every crystal of over 24 atoms, and those with Pr, Nd or a noble gas. Eleven electron barriers with those metals, seven of them Cr's, were then 0.77 eV off, or 0.43 without Cr on BN, which was 2.2 eV too low. Three more were stopped unfinished.", "properties": {"electron barrier": {"bar": "missed, with an error in a change of substrate of 0.63 eV, against a bar of 0.40 and 1.31 for predicting no change", "least_change_taken_as_resolved": "0.65 eV"}, "hole barrier": {"bar": "missed, with an error in a change of substrate of 0.80 eV, against a bar of 0.40 and 1.71 for predicting no change", "least_change_taken_as_resolved": "0.8 eV"}}, "failed": {"a barrier's change between two metals on one substrate": "an error of 0.44 eV, against a bar of 0.40 and 0.38 for predicting no change", "work of separation": "an error in a change of 1.04 J/m², against a bar of 0.45 and 0.54 for predicting no change"}}, "known_limit": "Against measurements of liquid metals on crystals with a gap, this method's works of separation did worse than predicting no change. They are those of ideal, clean faces, and can be many times the measured ones, above all on diamond, SiC and nitrides. Our DFT code often warns that a k-mesh, which is shifted off Γ, lacks the crystal's symmetry. For 107 bulk crystals with that warning, the HSE06 gaps were within 0.1 eV of VASP's. Its effect on the slabs is untested.", "warnings": ["VN is taken to have no magnetic order, and so has no spin here, whether or not r²SCAN would give it a moment.", "Nothing tests how far the two crystals would react in time, or whether this interface could be grown. Other faces, endings or oxygen contents can give very different values."], "caution": "Some of these results are doubtful; see the notes after them.", "substrate": {"formula": "BN", "space_group": "F-43m", "lattice_lengths_A": [3.611, 3.611, 3.611], "face": "(100)", "cells_in_the_ending": 2, "outer_planes_before_relaxing": "B, N₂ at 0.9 Å, B₂ at 1.8 Å, N₂ at 2.7 Å", "on_the_relaxed_bare_face": "each element's outermost atom lies at a depth of 0.0 Å for B and 0.4 Å for N", "hse06_gap_eV": 5.79, "r2scan_rvv10_gap_without_spin_orbit_coupling_eV": 4.96, "spin_orbit_coupling_included": false, "bare_ionisation_energy_eV": 6.31, "bare_electron_affinity_eV": 0.52}, "film": {"formula": "VN", "space_group": "Fm-3m", "lattice_lengths_A": [4.099, 4.099, 4.099], "face": "(100)", "cells_in_the_ending": 1, "outer_planes_before_relaxing": "VN, VN at 2.0 Å", "on_the_relaxed_bare_face": "each element's outermost atom lies at a depth of 0.0 Å for N and 0.4 Å for V", "note": "The lattice lengths are the unstrained crystal's, and the bare levels the strained film's.", "bare_work_function_eV": 3.77}, "fit": "8 cells of VN(100) on 10 of BN(100), with [010] along [02-1], in 65.2 Å² and 256 atoms; the film is strained by −1.5% and −1.5% in the plane and +1.1% along its normal", "values": {"electron_barrier_eV": 4.2, "hole_barrier_eV": 1.59, "work_of_separation_J_per_m2": 1.5, "shortest_distance_across_A": 1.51, "interface_dipole_eV": -0.94}, "standard_errors": {}, "definitions": {"electron_barrier_eV": "The substrate's conduction edge less the Fermi level.", "hole_barrier_eV": "The Fermi level less the substrate's valence edge.", "work_of_separation_J_per_m2": "The energy to part the interface into two relaxed slabs, with the film still strained.", "shortest_distance_across_A": "The shortest distance between an atom of the substrate and one of the film.", "interface_dipole_eV": "How far joining raises the film's levels against the substrate's, from where a common vacuum level puts them."}, "search": ["the learned potential PET-MAD, with D3's dispersion, relaxed 32 placings of 2 pairs of endings, and has a work of separation of 1.76 J/m² for this one", "BN(100) is made neutral by a partly filled outer plane, and ends, before relaxing and in 2 cells of its face, in B, N₂ at 0.9 Å, B₂ at 1.8 Å, N₂ at 2.7 Å", "VN ends, before relaxing and in one cell of its face, in VN, VN at 2.0 Å"], "other_endings": ["in the same DFT with BN ending in N, B₂ at 0.9 Å, N₂ at 1.8 Å, B₂ at 2.7 Å, which ranks 0.53 J/m² behind: electron barrier 1.81 eV, hole barrier 3.98 eV, dipole −2.40 eV and work of separation 0.99 J/m², with a bare ionisation energy of 10.15 eV for BN and V–N nearest across (its joined cell's furthest atom, of V, moved 0.37 Å; less sure, for states deep in a bare slab's gap)"], "bonding": "shortest distance across 1.51 Å (N–B, the film's atom first); contacts within 1.17 times their covalent radii and 0.7 Å of both atoms' shortest: N–B 6.1 per nm² at 1.51–1.54 Å, V–N 6.1 per nm² at 2.05–2.33 Å, V–B 1.5 per nm² at 2.38 Å", "structure": {"cell_A": [[-2.553, 7.659, 0.0], [-7.659, -2.553, 0.0], [0.0, 0.0, 40.32]], "symbols": "B N N B B N N B B N N B B N N B B N N B B N N B B N N B B N N B B N N B B N N B B N N B B N N B B N N B B N N B B N N B B N N B B N N B B N N B B N N B B N N B B N N B B N N B B N N B B N N B B N N B B N N B B N N B B N N B B N N B B N N B B N N B B N N B B N N B B N N B B N N B B N N B B N N B B N N B B N N B B N N B V N V N V N V N V N V N V N V N V N V N V N V N V N V N V N V N V N V N V N V N V N V N V N V N V N V N V N V N V N V N V N V N V N V N V N V N V N V N V N V N V N V N V N V N V N V N V N V N", "substrate_atoms": 160, "positions_from_the_learned_potential_A": [[-5.11, 0.0, 7.25], [-5.11, 3.84, 7.63], [-5.11, 1.27, 7.63], [-6.38, 3.83, 8.53], [-6.38, 1.28, 8.53], [-6.37, 2.55, 9.44], [-3.84, 2.55, 9.44], [-5.11, 0.0, 10.35], [-5.11, 2.55, 10.35], [-5.11, 3.83, 11.24], [-5.11, 1.28, 11.24], [-6.38, 3.83, 12.14], [-6.38, 1.28, 12.14], [-6.38, 2.55, 13.04], [-3.83, 2.55, 13.04], [-5.11, 0.0, 13.95], [-5.11, 2.55, 13.95], [-5.11, 3.83, 14.85], [-5.11, 1.28, 14.85], [-3.83, 1.28, 15.75], [-6.38, 1.28, 15.75], [-6.38, 2.55, 16.65], [-3.83, 2.55, 16.65], [-5.09, 0.0, 17.55], [-5.11, 2.57, 17.56], [-5.12, 3.86, 18.47], [-5.1, 1.29, 18.43], [-3.85, 1.33, 19.39], [-6.37, 1.24, 19.31], [-6.42, 2.51, 20.22], [-3.96, 2.6, 20.29], [-5.21, 2.65, 21.0], [-7.66, 2.55, 7.25], [-5.11, -1.27, 7.63], [-7.66, 3.82, 7.63], [-6.38, -1.28, 8.53], [-8.93, 3.83, 8.53], [-8.92, 5.11, 9.44], [-6.4, 5.11, 9.44], [-7.66, 2.55, 10.35], [-7.66, 5.11, 10.35], [-5.11, -1.28, 11.24], [-7.66, 3.83, 11.24], [-6.38, -1.28, 12.14], [-8.94, 3.83, 12.14], [-8.94, 5.11, 13.04], [-6.38, 5.11, 13.04], [-7.66, 2.55, 13.95], [-7.66, 5.11, 13.95], [-5.11, -1.28, 14.85], [-7.66, 3.83, 14.85], [-6.38, 3.83, 15.75], [-8.94, 3.83, 15.75], [-8.94, 5.11, 16.65], [-6.38, 5.11, 16.65], [-7.66, 2.55, 17.55], [-7.65, 5.11, 17.55], [-5.09, -1.27, 18.43], [-7.66, 3.84, 18.44], [-6.41, 3.84, 19.39], [-8.96, 3.85, 19.31], [-8.96, 5.13, 20.14], [-6.5, 5.1, 20.4], [-7.85, 4.94, 20.97], [-0.0, 0.0, 7.25], [-7.66, 1.29, 7.63], [-7.66, -1.28, 7.63], [-1.28, 3.83, 8.53], [-1.28, 1.28, 8.53], [-1.26, 2.55, 9.44], [-6.4, -0.0, 9.44], [-10.21, 5.11, 10.35], [-7.66, 0.0, 10.35], [-7.66, 1.28, 11.24], [-7.66, -1.28, 11.24], [-1.28, 3.83, 12.14], [-1.28, 1.28, 12.14], [-1.28, 2.55, 13.04], [-6.38, 0.0, 13.04], [-7.66, -2.55, 13.95], [-7.66, 0.0, 13.95], [-7.66, 1.28, 14.85], [-7.66, -1.28, 14.85], [-6.38, -1.28, 15.75], [-1.28, 1.28, 15.75], [-1.28, 2.55, 16.65], [-6.38, 0.0, 16.65], [-0.01, 0.0, 17.54], [-7.66, -0.01, 17.54], [-7.66, 1.27, 18.43], [-7.67, -1.28, 18.43], [-6.38, -1.27, 19.32], [-1.24, 1.29, 19.4], [-1.16, 2.54, 20.39], [-6.35, -0.02, 20.14], [-7.47, 0.13, 20.97], [-2.56, 2.55, 7.25], [-2.55, 6.39, 7.63], [-2.55, 3.82, 7.63], [-3.83, 6.38, 8.53], [-3.83, 3.83, 8.53], [-3.82, 5.11, 9.44], [-8.95, 2.55, 9.44], [-2.55, 2.55, 10.35], [-2.55, 5.11, 10.35], [-2.55, 6.38, 11.24], [-2.55, 3.83, 11.24], [-3.83, 6.38, 12.14], [-3.83, 3.83, 12.14], [-3.83, 5.11, 13.04], [-8.94, 2.55, 13.04], [-2.55, 2.55, 13.95], [-2.55, 5.11, 13.95], [-2.55, 6.38, 14.85], [-2.55, 3.83, 14.85], [-1.28, 3.83, 15.75], [-3.83, 3.83, 15.75], [-3.83, 5.11, 16.65], [-8.94, 2.55, 16.65], [-2.55, 2.55, 17.56], [-2.55, 5.09, 17.56], [-2.56, 6.38, 18.42], [-2.54, 3.8, 18.47], [-8.91, 1.25, 19.38], [-3.84, 3.84, 19.4], [-3.7, 5.09, 20.24], [-8.91, 2.58, 20.21], [-2.48, 5.0, 20.97], [-5.11, 5.11, 7.25], [-2.55, 1.29, 7.63], [-5.11, 6.38, 7.63], [-3.83, 1.28, 8.53], [-3.83, -1.28, 8.53], [-3.82, -0.0, 9.44], [-1.29, -0.0, 9.44], [-5.11, 5.11, 10.35], [-2.55, 0.0, 10.35], [-2.55, 1.28, 11.24], [-5.11, 6.38, 11.24], [-3.83, 1.28, 12.14], [-3.83, -1.28, 12.14], [-3.83, 0.0, 13.04], [-1.28, 0.0, 13.04], [-5.11, 5.11, 13.95], [-2.55, 0.0, 13.95], [-2.55, 1.28, 14.85], [-5.11, 6.38, 14.85], [-3.83, 6.38, 15.75], [-3.83, -1.28, 15.75], [-3.83, 0.0, 16.65], [-1.28, 0.0, 16.65], [-5.11, 5.11, 17.56], [-2.55, 0.0, 17.58], [-2.55, 1.32, 18.47], [-5.11, 6.35, 18.47], [-3.8, 6.34, 19.37], [-6.41, 6.37, 19.41], [-3.79, 0.03, 20.19], [-1.3, -0.03, 20.17], [-2.54, -0.01, 20.73], [-5.76, 3.12, 32.81], [-6.39, 5.04, 33.07], [-7.66, 2.48, 31.0], [-5.74, 3.12, 30.87], [-5.75, 3.12, 28.83], [-7.67, 2.49, 28.83], [-7.58, 2.54, 26.85], [-5.67, 3.06, 26.71], [-5.71, 3.08, 24.52], [-7.63, 2.49, 24.6], [-7.67, 2.49, 21.87], [-5.62, 3.03, 22.4], [-4.48, -0.71, 32.81], [-5.11, 1.21, 33.07], [-6.38, -1.34, 31.0], [-4.47, -0.71, 30.87], [-4.47, -0.71, 28.83], [-6.39, -1.34, 28.83], [-6.31, -1.23, 26.88], [-4.38, -0.77, 26.78], [-4.35, -0.76, 24.7], [-6.33, -1.34, 24.76], [-6.42, -1.39, 22.8], [-4.47, -0.8, 22.71], [-3.2, 1.85, 32.81], [-3.84, 3.76, 33.07], [-5.11, 1.21, 31.0], [-3.19, 1.85, 30.87], [-3.2, 1.85, 28.83], [-5.11, 1.21, 28.83], [-5.19, 1.08, 26.88], [-3.23, 1.76, 26.79], [-3.22, 1.85, 24.71], [-5.13, 1.15, 24.75], [-5.17, 0.97, 22.8], [-3.27, 1.71, 22.73], [-1.93, 4.4, 32.81], [-2.56, 6.31, 33.07], [-3.83, 3.76, 31.0], [-1.92, 4.4, 30.87], [-1.92, 4.4, 28.83], [-3.84, 3.76, 28.83], [-3.68, 3.71, 26.87], [-1.86, 4.45, 26.7], [-1.84, 4.41, 24.49], [-3.8, 3.77, 24.76], [-3.73, 3.6, 22.8], [-2.04, 4.54, 22.36], [-4.48, 5.68, 32.81], [-2.56, -0.07, 33.07], [-6.38, 5.04, 31.0], [-4.47, 5.68, 30.87], [-4.47, 5.68, 28.83], [-6.39, 5.04, 28.83], [-6.45, 4.85, 26.89], [-4.49, 5.58, 26.79], [-4.58, 5.67, 24.72], [-6.4, 4.95, 24.73], [-6.19, 5.13, 22.69], [-4.39, 5.71, 22.77], [-0.65, 0.57, 32.81], [-1.28, 2.48, 33.07], [-2.56, -0.07, 31.0], [-0.64, 0.57, 30.87], [-0.64, 0.57, 28.83], [-2.56, -0.07, 28.83], [-2.39, -0.16, 26.89], [-0.58, 0.63, 26.79], [-0.53, 0.56, 24.71], [-2.48, -0.05, 24.88], [-2.59, -0.11, 22.92], [-0.68, 0.66, 22.76], [-7.03, 0.57, 32.81], [-7.67, 2.48, 33.07], [-1.28, 2.48, 31.0], [-7.02, 0.57, 30.87], [-7.03, 0.57, 28.83], [-1.28, 2.49, 28.83], [-1.4, 2.54, 26.87], [-7.09, 0.58, 26.71], [-7.09, 0.62, 24.53], [-1.3, 2.48, 24.72], [-1.51, 2.57, 22.67], [-7.17, 0.56, 22.4], [-8.31, 4.4, 32.81], [-6.39, -1.35, 33.07], [-2.56, 6.31, 31.0], [-8.3, 4.4, 30.87], [-8.3, 4.4, 28.83], [-2.56, 6.32, 28.83], [-2.61, 6.32, 26.87], [-8.34, 4.41, 26.71], [-8.33, 4.33, 24.53], [-2.58, 6.28, 24.76], [-2.51, 6.53, 22.81], [-8.16, 4.4, 22.36]], "relaxed_positions_A": [[-5.11, 0.0, 7.25], [-5.11, 3.84, 7.63], [-5.11, 1.27, 7.63], [-6.38, 3.83, 8.53], [-6.38, 1.28, 8.53], [-6.37, 2.55, 9.44], [-3.84, 2.55, 9.44], [-5.11, 0.0, 10.35], [-5.11, 2.55, 10.35], [-5.11, 3.83, 11.24], [-5.11, 1.28, 11.24], [-6.38, 3.83, 12.14], [-6.38, 1.28, 12.14], [-6.38, 2.55, 13.04], [-3.83, 2.55, 13.04], [-5.11, 0.0, 13.95], [-5.11, 2.55, 13.95], [-5.11, 3.83, 14.85], [-5.11, 1.28, 14.85], [-3.83, 1.28, 15.75], [-6.38, 1.28, 15.75], [-6.38, 2.55, 16.65], [-3.83, 2.55, 16.65], [-5.1, 0.0, 17.55], [-5.11, 2.56, 17.56], [-5.12, 3.85, 18.48], [-5.09, 1.29, 18.45], [-3.86, 1.34, 19.4], [-6.37, 1.25, 19.32], [-6.44, 2.52, 20.22], [-3.97, 2.6, 20.33], [-5.25, 2.69, 20.99], [-7.66, 2.55, 7.25], [-5.11, -1.27, 7.63], [-7.66, 3.82, 7.63], [-6.38, -1.28, 8.53], [-8.93, 3.83, 8.53], [-8.92, 5.11, 9.44], [-6.4, 5.11, 9.44], [-7.66, 2.55, 10.35], [-7.66, 5.11, 10.35], [-5.11, -1.28, 11.24], [-7.66, 3.83, 11.24], [-6.38, -1.28, 12.14], [-8.94, 3.83, 12.14], [-8.94, 5.11, 13.04], [-6.38, 5.11, 13.04], [-7.66, 2.55, 13.95], [-7.66, 5.11, 13.95], [-5.11, -1.28, 14.85], [-7.66, 3.83, 14.85], [-6.38, 3.83, 15.75], [-8.94, 3.83, 15.75], [-8.94, 5.11, 16.65], [-6.38, 5.11, 16.65], [-7.66, 2.55, 17.55], [-7.65, 5.11, 17.54], [-5.09, -1.28, 18.44], [-7.66, 3.84, 18.44], [-6.41, 3.84, 19.37], [-8.95, 3.85, 19.32], [-8.96, 5.14, 20.2], [-6.48, 5.09, 20.39], [-7.81, 4.92, 20.96], [-0.0, 0.0, 7.25], [-7.66, 1.29, 7.63], [-7.66, -1.28, 7.63], [-1.28, 3.83, 8.53], [-1.28, 1.28, 8.53], [-1.26, 2.55, 9.44], [-6.4, -0.0, 9.44], [-10.21, 5.11, 10.35], [-7.66, 0.0, 10.35], [-7.66, 1.28, 11.24], [-7.66, -1.28, 11.24], [-1.28, 3.83, 12.14], [-1.28, 1.28, 12.14], [-1.28, 2.55, 13.04], [-6.38, 0.0, 13.04], [-7.66, -2.55, 13.95], [-7.66, 0.0, 13.95], [-7.66, 1.28, 14.85], [-7.66, -1.28, 14.85], [-6.38, -1.28, 15.75], [-1.28, 1.28, 15.75], [-1.28, 2.55, 16.65], [-6.38, 0.0, 16.65], [-0.01, 0.0, 17.55], [-7.66, -0.01, 17.54], [-7.66, 1.27, 18.43], [-7.66, -1.28, 18.44], [-6.37, -1.27, 19.33], [-1.23, 1.31, 19.4], [-1.16, 2.54, 20.38], [-6.34, -0.01, 20.16], [-7.48, 0.12, 20.96], [-2.56, 2.55, 7.25], [-2.55, 6.39, 7.63], [-2.55, 3.82, 7.63], [-3.83, 6.38, 8.53], [-3.83, 3.83, 8.53], [-3.82, 5.11, 9.44], [-8.95, 2.55, 9.44], [-2.55, 2.55, 10.35], [-2.55, 5.11, 10.35], [-2.55, 6.38, 11.24], [-2.55, 3.83, 11.24], [-3.83, 6.38, 12.14], [-3.83, 3.83, 12.14], [-3.83, 5.11, 13.04], [-8.94, 2.55, 13.04], [-2.55, 2.55, 13.95], [-2.55, 5.11, 13.95], [-2.55, 6.38, 14.85], [-2.55, 3.83, 14.85], [-1.28, 3.83, 15.75], [-3.83, 3.83, 15.75], [-3.83, 5.11, 16.65], [-8.94, 2.55, 16.65], [-2.55, 2.56, 17.56], [-2.55, 5.09, 17.56], [-2.55, 6.38, 18.43], [-2.54, 3.8, 18.47], [-8.91, 1.25, 19.36], [-3.84, 3.83, 19.41], [-3.72, 5.08, 20.28], [-8.91, 2.57, 20.21], [-2.46, 4.93, 20.93], [-5.11, 5.11, 7.25], [-2.55, 1.29, 7.63], [-5.11, 6.38, 7.63], [-3.83, 1.28, 8.53], [-3.83, -1.28, 8.53], [-3.82, -0.0, 9.44], [-1.29, -0.0, 9.44], [-5.11, 5.11, 10.35], [-2.55, 0.0, 10.35], [-2.55, 1.28, 11.24], [-5.11, 6.38, 11.24], [-3.83, 1.28, 12.14], [-3.83, -1.28, 12.14], [-3.83, 0.0, 13.04], [-1.28, 0.0, 13.04], [-5.11, 5.11, 13.95], [-2.55, 0.0, 13.95], [-2.55, 1.28, 14.85], [-5.11, 6.38, 14.85], [-3.83, 6.38, 15.75], [-3.83, -1.28, 15.75], [-3.83, 0.0, 16.65], [-1.28, 0.0, 16.65], [-5.11, 5.1, 17.56], [-2.55, 0.0, 17.58], [-2.55, 1.32, 18.49], [-5.11, 6.34, 18.48], [-3.8, 6.32, 19.37], [-6.42, 6.35, 19.41], [-3.81, 0.02, 20.23], [-1.27, -0.03, 20.22], [-2.54, 0.0, 20.59], [-5.74, 3.07, 32.8], [-6.37, 4.99, 33.07], [-7.64, 2.43, 31.0], [-5.73, 3.07, 30.86], [-5.73, 3.07, 28.82], [-7.65, 2.43, 28.82], [-7.64, 2.41, 26.82], [-5.73, 3.09, 26.7], [-5.77, 3.0, 24.5], [-7.66, 2.45, 24.6], [-7.69, 2.47, 21.86], [-5.65, 3.0, 22.41], [-4.46, -0.76, 32.8], [-5.1, 1.16, 33.07], [-6.37, -1.4, 31.0], [-4.45, -0.76, 30.86], [-4.46, -0.76, 28.82], [-6.37, -1.4, 28.82], [-6.37, -1.45, 26.83], [-4.47, -0.74, 26.79], [-4.33, -0.85, 24.73], [-6.34, -1.38, 24.7], [-6.46, -1.46, 22.72], [-4.47, -0.82, 22.71], [-3.19, 1.79, 32.8], [-3.82, 3.71, 33.07], [-5.09, 1.16, 31.0], [-3.18, 1.79, 30.86], [-3.18, 1.8, 28.82], [-5.1, 1.16, 28.82], [-5.16, 1.21, 26.85], [-3.19, 1.75, 26.8], [-3.15, 1.87, 24.75], [-5.08, 1.12, 24.75], [-5.18, 0.93, 22.8], [-3.28, 1.69, 22.74], [-1.91, 4.35, 32.8], [-2.54, 6.26, 33.07], [-3.81, 3.71, 31.0], [-1.9, 4.35, 30.86], [-1.9, 4.35, 28.82], [-3.82, 3.71, 28.82], [-3.75, 3.66, 26.81], [-1.9, 4.4, 26.68], [-1.88, 4.32, 24.44], [-3.84, 3.74, 24.73], [-3.71, 3.55, 22.78], [-2.04, 4.53, 22.33], [-4.46, 5.62, 32.8], [-2.54, -0.12, 33.07], [-6.37, 4.99, 31.0], [-4.45, 5.62, 30.86], [-4.46, 5.63, 28.82], [-6.37, 4.99, 28.82], [-6.37, 5.0, 26.82], [-4.42, 5.58, 26.82], [-4.56, 5.67, 24.79], [-6.39, 4.9, 24.69], [-6.16, 5.17, 22.7], [-4.37, 5.71, 22.79], [-0.63, 0.52, 32.8], [-1.27, 2.43, 33.07], [-2.54, -0.12, 31.0], [-0.62, 0.52, 30.86], [-0.63, 0.52, 28.82], [-2.54, -0.12, 28.82], [-2.51, -0.21, 26.86], [-0.65, 0.57, 26.81], [-0.56, 0.49, 24.75], [-2.51, -0.05, 24.86], [-2.57, -0.1, 22.96], [-0.7, 0.67, 22.78], [-7.02, 0.52, 32.8], [-7.65, 2.43, 33.07], [-1.26, 2.43, 31.0], [-7.0, 0.52, 30.86], [-7.01, 0.52, 28.82], [-1.27, 2.43, 28.82], [-1.33, 2.53, 26.85], [-7.02, 0.5, 26.71], [-7.01, 0.61, 24.51], [-1.25, 2.46, 24.73], [-1.51, 2.53, 22.68], [-7.18, 0.56, 22.38], [-8.29, 4.35, 32.8], [-6.37, -1.4, 33.07], [-2.54, 6.26, 31.0], [-8.28, 4.35, 30.86], [-8.29, 4.35, 28.82], [-2.54, 6.26, 28.82], [-2.51, 6.33, 26.81], [-8.26, 4.33, 26.68], [-8.33, 4.31, 24.46], [-2.54, 6.22, 24.76], [-2.51, 6.53, 22.83], [-8.13, 4.35, 22.36]], "largest_force_eV_per_A": 0.134}, "notes_on_the_results": {"warnings": ["BN's bare levels, and so the dipole, are those of its partly filled plane, and may be far from a real surface's. So may the line-up, where the crystals hardly bond."]}, "run_times": ["structure search with the learned potential PET-MAD and D3 (256 atoms): 763 s on 16 vCPUs (AMD EPYC).", "r²SCAN+rVV10 potentials and edges of a bulk crystal in our DFT code (2 atoms): 5 s on 16 vCPUs (AMD EPYC).", "HSE06 band edges of a bulk crystal in our DFT code (2 atoms): 6 s on 16 vCPUs (AMD EPYC).", "r²SCAN+rVV10 relaxation of a slab in our DFT code, 9 runs (96 to 256 atoms): 223 to 1,954 s each on 16 vCPUs (AMD EPYC, Intel Xeon).", "r²SCAN+rVV10 single point of a slab in our DFT code, 5 runs (96 to 256 atoms): 81 to 580 s each on 16 vCPUs (Intel Xeon)."]}